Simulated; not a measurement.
{"series": "The ideal strength of C54 crystals in shear on (0 0 1) along [0 1 0]", "what_changes": "the crystal", "about": "These values are gathered from the members' own records, and the series may have further members that aren't given here. A pair of members is compared in the methods that have both. The methods disagree on it if two put it in opposite orders, each by more than any stated margin, and it's otherwise too close to tell if one is within that margin. Signs are counted likewise. A percentage is null where the mean size is within the margin. Agreement between methods doesn't show that they're right.", "quantities": [{"quantity": "the peak stress, in GPa", "methods_and_checks": [{"for": ["C54 TiSi2"], "about": "The ideal strength is the first peak of the true stress against the engineering strain, along a path that keeps the cell's periodicity and the symmetry that the load leaves. It is an upper bound for a crystal with no defects, and real ones usually fail far below it. Each functional followed its own path in VASP 6.6.1 (a patched build). On the cases calculated so far, the main method missed its check against published measurements, most of them taken from abstracts or at second hand: a crystal's lowest limit in shear differed from the stress at an indenter's first pop-in by 38% (1.9 GPa) at the median of 22 crystals, and was the higher in 12, and the order was right in 83% of the pairs whose measurements differ by over 30%."}, {"for": ["C54 RuAl2"], "about": "The ideal strength is the first peak of the true stress against the engineering strain, along a path that keeps the cell's periodicity and the symmetry that the load leaves. It is an upper bound for a crystal with no defects, and real ones usually fail far below it. Each functional followed its own path in VASP 6.6.1 (a patched build), but any value of HSE06's is an estimate from a single point. On the cases calculated so far, the main method missed its check against published measurements, most of them taken from abstracts or at second hand: a crystal's lowest limit in shear differed from the stress at an indenter's first pop-in by 38% (1.9 GPa) at the median of 22 crystals, and was the higher in 12, and the order was right in 83% of the pairs whose measurements differ by over 30%."}], "members": [{"member": "C54 TiSi2", "note": "In r²SCAN the path becomes unstable at very roughly 22.1% strain and 21.4 GPa, which is 95% of its highest stress, by a long elastic wave that runs along about (-0.7, 0, 0.7) in x, y and z and moves the atoms along (0, -1, 0). The tests place it only between 20.9 and 22.4 GPa. Beyond that the crystal would leave this path. It may fail there, or turn into a less symmetric form that carries more, which wasn't followed.", "r2SCAN": 22.4, "PBEsol": 21.5, "RPBE": 19.8}, {"member": "C54 RuAl2", "note": "In r²SCAN the path becomes unstable at very roughly 17.7% strain and 18.7 GPa, which is 93% of its highest stress, by a long elastic wave that runs along about (0, -1, 0) in x, y and z and moves the atoms along (0.1, 0, 1). The tests place it only between 18.6 and 20.0 GPa. Beyond that the crystal would leave this path. It may fail there, or turn into a less symmetric form that carries more, which wasn't followed.", "r2SCAN": 20.0, "PBEsol": 18.9, "RPBE": 17.3, "HSE06": 22.0}], "agreement": {"margin": 0.2, "all methods": {"on_each_member's_sign": {"agree": 2, "disagree": 0}, "on_each_pair's_order": {"agree": 1, "disagree": 0}}, "PBEsol against r2SCAN": {"on_each_member's_sign": {"agree": 2, "disagree": 0}, "on_each_pair's_order": {"agree": 1, "disagree": 0}, "mean_difference": -1.0, "mean_absolute_difference_as_percent_of_the_mean_size": 4.7, "mean_absolute_difference_in_changes_between_members_as_percent_of_their_mean_size": 8.3}, "RPBE against r2SCAN": {"on_each_member's_sign": {"agree": 2, "disagree": 0}, "on_each_pair's_order": {"agree": 1, "disagree": 0}, "mean_difference": -2.65, "mean_absolute_difference_as_percent_of_the_mean_size": 12.5, "mean_absolute_difference_in_changes_between_members_as_percent_of_their_mean_size": 4.2}}}, {"quantity": "the strain at the peak, in per cent", "methods_and_checks": [{"for": ["C54 TiSi2"], "about": "The ideal strength is the first peak of the true stress against the engineering strain, along a path that keeps the cell's periodicity and the symmetry that the load leaves. It is an upper bound for a crystal with no defects, and real ones usually fail far below it. Each functional followed its own path in VASP 6.6.1 (a patched build). On the cases calculated so far, the main method missed its check against published measurements, most of them taken from abstracts or at second hand: a crystal's lowest limit in shear differed from the stress at an indenter's first pop-in by 38% (1.9 GPa) at the median of 22 crystals, and was the higher in 12, and the order was right in 83% of the pairs whose measurements differ by over 30%."}, {"for": ["C54 RuAl2"], "about": "The ideal strength is the first peak of the true stress against the engineering strain, along a path that keeps the cell's periodicity and the symmetry that the load leaves. It is an upper bound for a crystal with no defects, and real ones usually fail far below it. Each functional followed its own path in VASP 6.6.1 (a patched build), but any value of HSE06's is an estimate from a single point. On the cases calculated so far, the main method missed its check against published measurements, most of them taken from abstracts or at second hand: a crystal's lowest limit in shear differed from the stress at an indenter's first pop-in by 38% (1.9 GPa) at the median of 22 crystals, and was the higher in 12, and the order was right in 83% of the pairs whose measurements differ by over 30%."}], "members": [{"member": "C54 TiSi2", "note": "In r²SCAN the path becomes unstable at very roughly 22.1% strain and 21.4 GPa, which is 95% of its highest stress, by a long elastic wave that runs along about (-0.7, 0, 0.7) in x, y and z and moves the atoms along (0, -1, 0). The tests place it only between 20.9 and 22.4 GPa. Beyond that the crystal would leave this path. It may fail there, or turn into a less symmetric form that carries more, which wasn't followed.", "r2SCAN": 24.5, "PBEsol": 24.5, "RPBE": 24.5}, {"member": "C54 RuAl2", "note": "In r²SCAN the path becomes unstable at very roughly 17.7% strain and 18.7 GPa, which is 93% of its highest stress, by a long elastic wave that runs along about (0, -1, 0) in x, y and z and moves the atoms along (0.1, 0, 1). The tests place it only between 18.6 and 20.0 GPa. Beyond that the crystal would leave this path. It may fail there, or turn into a less symmetric form that carries more, which wasn't followed.", "r2SCAN": 21.0, "PBEsol": 21.0, "RPBE": 21.9}], "agreement": {"margin": 2.0, "all methods": {"on_each_member's_sign": {"agree": 2, "disagree": 0}, "on_each_pair's_order": {"agree": 1, "disagree": 0}}, "PBEsol against r2SCAN": {"on_each_member's_sign": {"agree": 2, "disagree": 0}, "on_each_pair's_order": {"agree": 1, "disagree": 0}, "mean_difference": 0.0, "mean_absolute_difference_as_percent_of_the_mean_size": 0.0, "mean_absolute_difference_in_changes_between_members_as_percent_of_their_mean_size": 0.0}, "RPBE against r2SCAN": {"on_each_member's_sign": {"agree": 2, "disagree": 0}, "on_each_pair's_order": {"agree": 1, "disagree": 0}, "mean_difference": 0.45, "mean_absolute_difference_as_percent_of_the_mean_size": 2.0, "mean_absolute_difference_in_changes_between_members_as_percent_of_their_mean_size": 25.7}}}]}